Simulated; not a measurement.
{"formula": "Y2Pd6Sn", "space_group": "P-3m1", "property": "plasma frequency and Fermi velocity", "method": {"name": "r²SCAN", "program": "The DFT code and BoltzTraP2 26.3.1", "known_error": "In our tests on 28 metals, its plasma frequencies missed the measured ones by 13% in the median and were mostly too high, most of all in the magnets Fe and FeSn, at 1.7 and 2.6 times the measured."}, "notes": ["BoltzTraP2 interpolated the bands from 394 irreducible k-points. The sums over the Fermi surface are at 300 K, without spin–orbit coupling. The plasma frequency is Drude's, unscreened. All electrons are taken to have one mean free path λ, which isn't calculated. Correlations that make electrons heavier are left out."], "structure": {"cell": {"a": 5.701, "c": 5.993}, "sites": [["Y", "2d", "1/3", "2/3", 0.1817], ["Pd", "6i", 0.1756, 0.8244, 0.6795], ["Sn", "1a", 0, 0, 0]], "relaxed_in": "r²SCAN", "starting_structure": "a guess, made by putting other elements into a known structure and scaling its cell"}, "values": {"plasma_frequency_eV": 4.05, "rms_fermi_velocity_1e5_m_per_s": 5.36, "resistivity_times_mean_free_path_1e-16_ohm_m2": 17.7, "lowest_plasma_frequency_eV": 3.12, "highest_plasma_frequency_eV": 5.47, "resistivity_times_mean_free_path_along_best_axis_1e-16_ohm_m2": 10.1, "resistivity_times_mean_free_path_along_worst_axis_1e-16_ohm_m2": 28.6}, "ground_state": {"method": "r²SCAN", "program": "dft", "energy_above_hull_meV_per_atom": 77, "magnetic_order": "none"}, "notes_on_the_results": {"notes": ["The plasma frequency is 3.12 eV in the ab plane and 5.47 along c, with a root mean square of 4.05. On their own k-mesh, these sums have 0.41 states per eV and atom at the Fermi level.", "The resistivity times λ is 28.6 × 10⁻¹⁶ Ω m² in the ab plane and 10.1 along c, with a harmonic mean of 17.7."]}, "run_times": {"this_property": ["r²SCAN single point with band energies (9 atoms, 336 k-points, bands at 62 k-points): 12 s on 4 vCPUs (AMD EPYC).", "r²SCAN single point with band energies, 4 runs (9 atoms, 336 k-points): from 11 s (bands at 394 k-points) to 14 s (bands at 320 k-points) on 16 vCPUs (AMD EPYC), summing to 52 s.", "BoltzTraP2, band interpolation and Boltzmann transport, 3 runs (9 atoms, 4 bands): from 5 s (62 irreducible k-points) to 6 s (394 irreducible k-points) on 4 vCPUs (Intel Xeon), summing to 16 s.", "Together these used 16 vCPU-minutes."]}}